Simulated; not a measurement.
{"formula": "Fr4O5At", "space_group": "I4", "property": "orbital make-up of the electronic states", "method": {"name": "r²SCAN+rVV10, with Löwdin's projections of the states", "program": "our DFT code", "known_error": "In our tests on 61 crystals, our DFT code and VASP agreed within 0.05 eV on a centre and 1 point on a share nine times in ten, but another choice of orbitals often changes a share by 10 to 60% of itself, and typically moves a centre by 0.1 eV, or by 0.3 for an early metal's d and 0.7 for a metal's p."}, "notes": ["Our DFT code projects the states on free atoms' orbitals, made orthogonal by Löwdin's method, and our own script averages over energy, so counts and shares are approximate.", "A shell's centre is the mean energy of the middle 80% of its filled states, over all its element's atoms, and its marks are the means around their 10% and 90% points. Its count includes its share of the bonds, so a formally empty shell has one too.", "What a shell has below the lowest energy that is counted, as in the 2s bands of N, O and F, is left out, so its count can be short.", "Energies are from the valence-band top, and states are counted down to −12 eV. A shell may have gaps between its marks, so its centre is a mean and needn't be a level. Weight in a distant band can pull a mark far out, and the centre too.", "The shares of the highest filled and the lowest empty state are means over any states that are degenerate with them. Those within 0.3 eV can differ, since a flatter band nearby can outweigh that state.", "The rest of the states lies in shells that aren't named, such as most elements' outer s, or in no orbital, as between the atoms. Most metals' empty p shells aren't projected on, so their neighbours' counts and shares take in part of that weight.", "These states are calculated without spin–orbit coupling, which would split At 6p.", "The remaining notes are on the crystal's structure and ground state.", "Nearly all the compounds of At and Fr from which the hull is built are copies of like elements' compounds, so a missing competing phase is likelier than usual.", "Spin–orbit coupling, left out unless a result names it, is strong in At. In our r²SCAN tests it raised four astatides' formation energies by 0.2 eV per At atom, lowered KAtF₄'s by as much, and narrowed the astatides' gaps by up to 0.9 eV.", "r²SCAN+rVV10 can choose the wrong magnetic order, or give one to a crystal that really has none."], "caution": "The crystal's structure or ground state is in some doubt; see the notes after the results.", "values": {"filled_shells": {"O 2p": {"electrons_per_atom": 5.1, "centre_eV": -1.76, "lower_mark_eV": -5.0, "upper_mark_eV": -0.7}, "At 6p": {"electrons_per_atom": 1.9, "centre_eV": -4.9, "lower_mark_eV": -5.6, "upper_mark_eV": -4.2}}, "shares_within_0.3_eV_of_the_valence_band_top_percent": {"O 2p": 77, "At 6p": 4, "the rest": 19}, "shares_within_0.3_eV_of_the_conduction_band_bottom_percent": {"O 2p": 76, "At 6p": 3, "the rest": 21}, "shares_of_the_highest_filled_state_percent": {"O 2p": 78, "At 6p": 4, "the rest": 18}, "shares_of_the_lowest_empty_state_percent": {"O 2p": 72, "At 6p": 3, "the rest": 25}}, "structure": {"cell": {"a": 9.146, "c": 6.085}, "sites": [["Fr", "8c", 0.0948, 0.3023, 0], ["O", "2a", 0, 0, 0.1563], ["O", "8c", 0.0773, 0.2119, 0.5081], ["At", "2a", 0, 0, 0.4763]], "relaxed_in": "r²SCAN+rVV10", "starting_structure": "a guess, made by putting other elements into another crystal's structure, with its cell estimated from like compounds, by learned potentials and a fit to DFT's volumes"}, "ground_state": {"method": "r²SCAN+rVV10", "program": "our DFT code", "energy_above_hull_meV_per_atom": 6, "magnetic_order": "antiferromagnetic"}, "notes_on_the_results": {"notes": ["The remaining notes are on the crystal's structure and ground state.", "The ground state's band edges weren't searched for again with spin–orbit coupling, so its gap with that may be too wide.", "Where a spin is spread over several atoms, as here, the gap in r²SCAN+rVV10 was typically about half of HSE06's in our tests."]}, "run_times": {"this_property": ["Our DFT code, r²SCAN+rVV10 single point with density of states (40 atoms, 36 k-points, 200-point k-mesh for the density of states, spin-polarised): 33 min on 16 vCPUs (Intel Xeon)."]}}